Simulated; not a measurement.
{"material": "P4/mmm CoPt(100) on Fdd2 Ag₂O₃(110)", "family": "metals on semiconductors and insulators", "design": {"substrate": "Ag2O3", "film": "CoPt", "fit": 1}, "method": "One abrupt interface between two stoichiometric slabs in vacuum, at 0 K, with the film strained to the substrate. Indices are on the axes of each space group's standard setting. Each crystal was relaxed beforehand in r²SCAN+rVV10 in VASP. The learned potential PET-MAD ranked its faces and endings, and with D3 chose the arrangement, and but for magnetic metals and some other magnets set the film's thinning and inner displacements and each slab's far face, which DFT holds as they are. r²SCAN+rVV10 in our DFT code (PAW, 480 eV, dipole correction) relaxed up to 6 Å on each side of the interface, and the same atoms of each slab alone, for up to three pairs of endings. The values are those of the pair with the highest work of separation less the cost of its two cuts, which is the potential's less what the bare slabs gain in DFT. Band edges are those of the unstrained bulk crystals in HSE06, plus any spin–orbit shift from r²SCAN in VASP, lined up by the atoms' potentials in each slab's middle, and followed to the interface along any field there.", "check_against_measurements": {"summary": "The barriers were compared with published measurements on 249 pairs, whatever face was measured and with a pair's two barriers related by its measured gap, and were 0.45 eV off for electrons and 0.53 for holes (root mean square), with the largest misses on wide gaps. Their differences between two substrates under one metal beat predicting none, though for electrons only narrowly without the gaps of over 5 eV, but those between two metals on one substrate didn't: they were 0.44 eV off against 0.38, though 70% of those measured at 0.2 eV or more had the right sign. The works were compared with those of 62 pairs, mostly from liquid drops on ceramics or glass and then raised by 28% (the median by which the solid metals' calculated surface energies exceed their liquids' measured surface tensions), and were 0.76 J/m² too high on average, most of all on nitrides, SiC and diamond, and their differences were worse than predicting none (1.04 against 0.54 J/m²). The dipole is unchecked. Where two metals' barriers were calculated to differ by 0.65 eV or more, the measured difference was typically a third of that, so a ranking of metals is the calculation's, and may not hold in real contacts. The 25 electron barriers that were calculated at 0.6 eV or less, with 1.5 eV or more for holes, were 0.5 eV too low on average. About a fifth of the library was added after this comparison: most of its magnets, ordered alloys and semimetals, every crystal of over 24 atoms, and those with Pr, Nd or a noble gas. Eleven electron barriers with those metals, seven of them Cr's, were then 0.77 eV off, or 0.43 without Cr on BN, which was 2.2 eV too low. Three more were stopped unfinished.", "properties": {"electron barrier": {"bar": "missed, with an error in a change of substrate of 0.63 eV, against a bar of 0.40 and 1.31 for predicting no change", "least_change_taken_as_resolved": "0.65 eV"}, "hole barrier": {"bar": "missed, with an error in a change of substrate of 0.80 eV, against a bar of 0.40 and 1.71 for predicting no change", "least_change_taken_as_resolved": "0.8 eV"}}, "failed": {"a barrier's change between two metals on one substrate": "an error of 0.44 eV, against a bar of 0.40 and 0.38 for predicting no change", "work of separation": "an error in a change of 1.04 J/m², against a bar of 0.45 and 0.54 for predicting no change"}}, "known_limit": "Against measurements of liquid metals on crystals with a gap, this method's works of separation did worse than predicting no change. They are those of ideal, clean faces, and can be many times the measured ones, above all on diamond, SiC and nitrides. Our DFT code often warns that a k-mesh, which is shifted off Γ, lacks the crystal's symmetry. For 107 bulk crystals with that warning, the HSE06 gaps were within 0.1 eV of VASP's. Its effect on the slabs is untested.", "warnings": ["Nothing tests how far the two crystals would react in time, or whether this interface could be grown. Other faces, endings or oxygen contents can give very different values."], "caution": "Some of these results are doubtful; see the notes after them.", "substrate": {"formula": "Ag2O3", "space_group": "Fdd2", "lattice_lengths_A": [10.478, 12.9, 3.621], "face": "(110)", "cells_in_the_ending": 1, "outer_planes_before_relaxing": "O, Ag at 0.7 Å, AgO₂ at 1.4 Å, AgO₂ at 2.7 Å (the cut goes through a plane of O₂, and leaves it partly filled, with O)", "on_the_relaxed_bare_face": "each element's outermost atom lies at a depth of 0.0 Å for O and 0.9 Å for Ag", "hse06_gap_eV": 1.7, "r2scan_rvv10_gap_without_spin_orbit_coupling_eV": 0.71, "spin_orbit_coupling_included": true, "bare_ionisation_energy_eV": 8.02, "bare_electron_affinity_eV": 6.32}, "film": {"formula": "CoPt", "space_group": "P4/mmm", "lattice_lengths_A": [2.672, 2.672, 3.711], "face": "(100)", "cells_in_the_ending": 1, "outer_planes_before_relaxing": "Co, Pt at 1.3 Å, Co at 2.7 Å", "on_the_relaxed_bare_face": "each element's outermost atom lies at a depth of 0.0 Å for Co and 1.1 Å for Pt", "note": "The lattice lengths are the unstrained crystal's, and the bare levels the strained film's.", "bare_work_function_eV": 4.42}, "fit": "3 cells of CoPt(100) on 1 of Ag₂O₃(110), with [001] along [001], in 30.1 Å² and 90 atoms; the film is strained by +3.7% and −2.4% in the plane and −0.7% along its normal", "values": {"electron_barrier_eV": 0.27, "hole_barrier_eV": 1.43, "work_of_separation_J_per_m2": 4.71, "shortest_distance_across_A": 1.72, "interface_dipole_eV": -2.16}, "standard_errors": {"electron_barrier_eV": 0.2, "hole_barrier_eV": 0.2, "interface_dipole_eV": 0.2}, "definitions": {"electron_barrier_eV": "The substrate's conduction edge less the Fermi level.", "hole_barrier_eV": "The Fermi level less the substrate's valence edge.", "work_of_separation_J_per_m2": "The energy to part the interface into two relaxed slabs, with the film still strained.", "shortest_distance_across_A": "The shortest distance between an atom of the substrate and one of the film.", "interface_dipole_eV": "How far joining raises the film's levels against the substrate's, from where a common vacuum level puts them.", "standard_errors": "Rough allowances for tied endings, a field in a slab, charge in r²SCAN's bands or a semimetal's gap on the k-mesh. They aren't statistical, and leave out the method's own error."}, "search": ["the learned potential PET-MAD, with D3's dispersion, relaxed 32 placings of 2 pairs of endings, and has a work of separation of 5.16 J/m² for this one", "Ag₂O₃ ends, before relaxing and in one cell of its face, in O, Ag at 0.7 Å, AgO₂ at 1.4 Å, AgO₂ at 2.7 Å (the cut goes through a plane of O₂, and leaves it partly filled, with O)", "CoPt ends, before relaxing and in one cell of its face, in Co, Pt at 1.3 Å, Co at 2.7 Å", "CoPt's (100) is (110) on the fcc-like axes that are often used for it", "the potential has no spin, and was given Ni in place of Co", "in the search, ferromagnetic CoPt kept its bulk's structure throughout"], "other_endings": [], "bonding": "shortest distance across 1.72 Å (Co–O, the film's atom first); contacts within 1.17 times their covalent radii and 0.7 Å of both atoms' shortest: Co–O 16.6 per nm² at 1.72–1.99 Å, Pt–O 3.3 per nm² at 2.16 Å, Pt–Ag 3.3 per nm² at 2.85 Å", "structure": {"cell_A": [[3.621, 0.0, 0.0], [0.0, 8.309, 0.0], [0.0, 0.0, 50.4]], "symbols": "O Ag O Ag O O Ag O Ag O O Ag O Ag O O Ag O Ag O O Ag O Ag O O Ag O Ag O O Ag O Ag O O Ag O Ag O O Ag O Ag O O Ag O Ag O O Ag O Ag O O Ag O Ag O Pt Co Pt Co Pt Co Pt Co Pt Co Pt Co Pt Co Pt Co Pt Co Pt Co Pt Co Pt Co Pt Co Pt Co Pt Co", "substrate_atoms": 60, "positions_from_the_learned_potential_A": [[3.3, 2.69, 6.61], [1.52, 2.51, 7.33], [1.36, 4.85, 7.92], [1.6, 6.9, 8.17], [2.19, 0.57, 8.1], [0.46, 2.49, 9.25], [3.59, 4.43, 9.3], [3.27, 6.42, 9.43], [2.68, 1.22, 9.95], [1.44, 8.16, 10.66], [2.31, 4.09, 10.76], [2.73, 6.85, 11.36], [3.2, 1.68, 11.9], [0.0, 3.65, 12.14], [0.49, 5.61, 12.19], [2.3, 7.49, 13.25], [1.81, 1.15, 13.3], [1.4, 3.11, 13.53], [0.91, 6.24, 14.06], [3.28, 4.9, 14.76], [0.56, 0.75, 14.76], [0.91, 3.56, 15.45], [1.4, 6.69, 15.98], [1.81, 0.34, 16.21], [2.3, 2.31, 16.26], [0.49, 4.19, 17.32], [0.0, 6.16, 17.37], [3.21, 8.12, 17.6], [2.72, 2.94, 18.13], [1.47, 1.6, 18.82], [2.37, 5.75, 18.82], [2.72, 0.26, 19.52], [3.21, 3.39, 20.05], [0.0, 5.35, 20.28], [0.49, 7.32, 20.33], [2.3, 0.89, 21.39], [1.81, 2.86, 21.44], [1.4, 4.81, 21.67], [0.91, 7.95, 22.19], [3.28, 6.61, 22.89], [0.56, 2.45, 22.89], [0.91, 5.27, 23.58], [1.4, 0.09, 24.11], [1.81, 2.05, 24.34], [2.3, 4.02, 24.39], [0.46, 5.88, 25.48], [0.01, 7.86, 25.48], [3.22, 1.55, 25.74], [2.66, 4.64, 26.34], [1.42, 3.29, 27.29], [2.47, 7.66, 27.12], [1.97, 1.33, 27.32], [3.0, 5.26, 28.27], [0.22, 7.09, 28.63], [0.88, 0.7, 28.89], [1.84, 2.83, 30.25], [0.62, 3.92, 29.12], [1.1, 6.98, 30.68], [2.89, 0.99, 30.33], [0.07, 4.29, 31.19], [2.87, 4.23, 43.79], [1.06, 2.84, 42.46], [2.87, 4.23, 41.13], [1.06, 2.84, 39.81], [2.87, 4.23, 38.48], [1.06, 2.84, 37.15], [2.87, 4.23, 35.83], [1.06, 2.84, 34.5], [2.87, 4.23, 33.17], [1.06, 2.84, 31.85], [2.87, 7.0, 43.79], [1.06, 5.61, 42.46], [2.87, 7.0, 41.13], [1.06, 5.61, 39.81], [2.87, 7.0, 38.48], [1.06, 5.61, 37.15], [2.87, 7.0, 35.83], [1.06, 5.61, 34.5], [2.87, 7.0, 33.17], [1.06, 5.61, 31.85], [2.87, 1.46, 43.79], [1.06, 0.07, 42.46], [2.87, 1.46, 41.13], [1.06, 0.07, 39.81], [2.87, 1.46, 38.48], [1.06, 0.07, 37.15], [2.87, 1.46, 35.83], [1.06, 0.07, 34.5], [2.87, 1.46, 33.17], [1.06, 0.07, 31.85]], "relaxed_positions_A": [[3.3, 2.69, 6.61], [1.52, 2.51, 7.33], [1.36, 4.85, 7.92], [1.6, 6.9, 8.17], [2.19, 0.57, 8.1], [0.46, 2.49, 9.25], [3.59, 4.43, 9.3], [3.27, 6.42, 9.43], [2.68, 1.22, 9.95], [1.44, 8.16, 10.66], [2.31, 4.09, 10.76], [2.73, 6.85, 11.36], [3.2, 1.68, 11.9], [0.0, 3.65, 12.14], [0.49, 5.61, 12.19], [2.3, 7.49, 13.25], [1.81, 1.15, 13.3], [1.4, 3.11, 13.53], [0.91, 6.24, 14.06], [3.28, 4.9, 14.76], [0.56, 0.75, 14.76], [0.91, 3.56, 15.45], [1.4, 6.69, 15.98], [1.81, 0.34, 16.21], [2.3, 2.31, 16.26], [0.49, 4.19, 17.32], [0.0, 6.16, 17.37], [3.21, 8.12, 17.6], [2.72, 2.94, 18.13], [1.47, 1.6, 18.82], [2.37, 5.75, 18.82], [2.72, 0.26, 19.52], [3.21, 3.39, 20.05], [0.0, 5.35, 20.28], [0.49, 7.32, 20.33], [2.3, 0.89, 21.39], [1.81, 2.86, 21.44], [1.4, 4.81, 21.67], [0.91, 7.95, 22.19], [3.28, 6.61, 22.89], [0.56, 2.45, 22.89], [0.91, 5.27, 23.58], [1.4, 0.09, 24.11], [1.81, 2.05, 24.34], [2.3, 4.02, 24.39], [0.46, 5.88, 25.48], [0.03, 7.87, 25.49], [3.21, 1.57, 25.73], [2.68, 4.61, 26.36], [1.46, 3.28, 27.39], [2.51, 7.67, 27.13], [2.03, 1.35, 27.35], [3.07, 5.26, 28.24], [0.34, 7.07, 28.59], [1.01, 0.68, 28.91], [1.74, 2.79, 30.45], [0.58, 3.92, 29.23], [1.52, 6.86, 30.46], [3.1, 0.94, 30.38], [-0.15, 4.69, 31.2], [3.31, 3.75, 43.88], [1.5, 2.37, 42.55], [3.31, 3.75, 41.23], [1.5, 2.37, 39.9], [3.31, 3.75, 38.57], [1.5, 2.37, 37.24], [3.3, 3.75, 35.85], [1.5, 2.38, 34.55], [3.34, 3.79, 33.16], [1.48, 2.21, 32.04], [3.31, 6.52, 43.88], [1.5, 5.14, 42.55], [3.31, 6.52, 41.23], [1.5, 5.14, 39.9], [3.31, 6.52, 38.57], [1.5, 5.14, 37.24], [3.31, 6.53, 35.93], [1.5, 5.16, 34.6], [3.31, 6.52, 33.28], [1.63, 5.34, 31.59], [3.31, 0.98, 43.88], [1.5, -0.4, 42.55], [3.31, 0.98, 41.23], [1.5, -0.4, 39.9], [3.31, 0.98, 38.57], [1.5, -0.4, 37.24], [3.31, 0.99, 35.9], [1.5, -0.43, 34.61], [3.31, 0.96, 33.22], [1.45, -0.44, 31.94]], "largest_force_eV_per_A": 0.061}, "notes_on_the_results": {"warnings": ["Alone, the slab of Ag₂O₃ carries a field, by which its bare levels were moved 0.20 eV.", "Alone, the slab of Ag₂O₃ has states deep in its gap, as a face that isn't fully reconstructed does. Its bare levels, the dipole and the work may therefore be far from a real surface's, and so may the line-up where the crystals hardly bond.", "The Fermi level has reached r²SCAN's own conduction band, whose carriers hold it back, so the barriers are less sure. The edges are read just behind the relaxed atoms.", "The joined cell has rearranged, moving an atom of Ag in Ag₂O₃ by 1.5 Å, and another search could end elsewhere.", "The crystals have begun to react or mix, and the values include that. These atoms have lost at least half of their shortest bonds to their own crystal, and are bonded to the other: 1 O of Ag₂O₃ (from Ag to Co)."]}, "run_times": ["structure search with the learned potential PET-MAD and D3 (90 atoms): 244 s on 16 vCPUs (AMD EPYC).", "r²SCAN+rVV10 potentials and edges of a bulk crystal in our DFT code (10 atoms): 10 s on 16 vCPUs (Intel Xeon).", "HSE06 band edges of a bulk crystal in our DFT code (10 atoms): 29 s on 16 vCPUs (Intel Xeon).", "r²SCAN+rVV10 relaxation of a slab in our DFT code, 3 runs (30 to 90 atoms): 85 to 2,528 s each on 16 vCPUs (AMD EPYC, Intel Xeon).", "r²SCAN+rVV10 single point of a slab in our DFT code (90 atoms): 498 s on 60 vCPUs (AMD EPYC).", "r²SCAN+rVV10 single point of a slab in our DFT code, 2 runs (30 to 60 atoms): 56 to 173 s each on 16 vCPUs (AMD EPYC)."]}